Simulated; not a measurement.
{"reaction": "IrH(CO)4 + Zn(C2H5)2 → Ir(C2H5)(CO)4 + ZnH(C2H5)", "what": "Exchange of ligands in the gas: H on Ir changes places with C2H5 on the Zn of Zn(C2H5)2.", "about": "One reaction of two uncharged molecules in the gas. The first is a precursor for atomic layer or chemical vapour deposition, a fragment of one or the product of its earlier exchanges, and the other a co-reactant, etchant, by-product or radical that it may meet. Such reactions run where doses overlap, and are only analogues of those on a surface. The reaction was listed by rule, so the same pair may react faster in another way, and its molecules may never have been made. Each is taken as a monomer, though some, such as BH3 and many of Al's, dimerise. Formulas show which atoms are joined, and no multiple bonds.", "method": {"program": "PySCF 2.15.1, in Gaussian basis sets with density fitting. Elements beyond Kr have scalar-relativistic core potentials, and lighter ones no relativity.", "search": "The learned potential OrbMol-v2 searched each molecule's shapes, conformers and spins. It sought the path from random guesses with the bonds half made, and by drawing the free molecules together, and followed each saddle down on both sides. Isomers of one complex are taken to interconvert freely.", "structures": "The lowest few forms of each molecule and the lowest path's saddles were relaxed in ωB97X-D3(BJ), in def2-TZVP with def2-SVP on C and H. So were that path's intermediates, and the reactants' complex and the deepest one where the potential binds them by over 34 kJ/mol, in one whole spin. That functional also gave the harmonic vibrations (by finite differences), the dipoles, the Mayer bond orders and the Hirshfeld charges, whose free atoms are spherical, spin-restricted Hartree–Fock ones.", "energies": "Single points on those structures in def2-TZVPD, with no counterpoise correction. ωB97M-V is the main method, and each molecule has the spin that is lowest in it. Open shells are unrestricted, and so is a singlet saddle, pair's complex or molecule with a partly filled d shell, where ωB97X-D3(BJ) finds that lower. Those states were tested for stability only in that functional, from which the others start. The d⁰ molecules of Cr, Ru and Os were tested too, unless a doubt says otherwise, but are taken as open shells only where all four functionals prefer that by 8 kJ/mol or more, since exact exchange favours it. Other singlet molecules are restricted and untested. r²SCAN has no exact exchange, and usually puts barriers too low. Spin–orbit coupling is left out, but for the levels of free O, OH and halogen atoms, which are from separate first-order PBE0 runs in our DFT code.", "CCSD(T)": "On restricted Hartree–Fock orbitals with a frozen core, in def2-TZVPP, plus MP2's change on going to def2-QZVPP. It isn't extrapolated to a complete basis. Transition metals' outer s and p shells, and the d shells of Ga to Br and In to I, are correlated in these valence bases with no counterpoise correction, which overbinds their saddles and complexes (by up to 26 kJ/mol, or 39%, in a few tests in MP2).", "thermal_terms": "Ideal gases at 1 bar, of rigid rotors with unscaled harmonic vibrations, each in one conformer. The entropy of modes under about 100 cm⁻¹ is damped by Grimme's formula. All the methods share these terms."}, "known_errors": ["Against measurements on small molecules, ωB97M-V missed three of our five marks. Its reaction enthalpies are off by 7 kJ/mol on average (8%) in 27 cases with no transition metal, which passed, and by 20 (24%) in 14 with one, which missed. Its 16 rates of abstraction are off threefold on average, which passed. Its 12 other rates are off twentyfold, and their changes between like cases by 106%, which missed. The worst are its only two of transition metals: Ti(NMe2)4 with NH3 is ten million times too slow, for no known reason, and Fe(CO)4 with H2, which changes spin, 20,000 times too fast. Its 20 activation energies are off by 7 kJ/mol (42%), which missed. In that order CCSD(T), which lacks that Ti case, is off by 6%, 16%, elevenfold, eightfold and 21%. Four more cases have no calculated rate. Nearly all the rates are of silanes and germanes, and none is of Mo, W, Ru, Rh or Ir, nor of an exchange between centres, a silylation, an addition to an oxo or a transfer of O.", "In 47 random cases with a rate, most of them small, a separate search from other random starts gave one over ten times higher in 1 (2%), by 300,000 times, and over ten times lower in 2.", "DFT refines only the potential's lowest saddle for a stage, unless that fails. "], "molecules": {"IrH(CO)4": {"spin": "singlet", "reacting_bonds": ["Ir–H 1.62 Å, order 0.76"], "charges_e": ["Ir -0.02"], "dipole_D": 0.79, "symmetry_number": 3}, "Zn(C2H5)2": {"spin": "singlet", "reacting_bonds": ["Zn–C 1.96 Å, order 0.97"], "charges_e": ["Zn +0.48"], "dipole_D": 0.13, "symmetry_number": 2}, "Ir(C2H5)(CO)4": {"spin": "singlet", "reacting_bonds": ["Ir–C 2.17 Å, order 0.78"], "charges_e": ["Ir +0.04"], "dipole_D": 0.35, "symmetry_number": 1}, "ZnH(C2H5)": {"spin": "singlet", "reacting_bonds": ["Zn–H 1.54 Å, order 0.94"], "charges_e": ["Zn +0.41"], "dipole_D": 0.54, "symmetry_number": 1}}, "reaction_enthalpy_at_298_K_kJ_mol": {"ωB97M-V": 43.3, "PW6B95-D3(BJ)": 43.2, "PBE0-D3(BJ)": 44.3, "r²SCAN-D4": 41.3, "CCSD(T)": 44.8, "range": "3.5 kJ/mol, 8% of their mean size", "signs": "agree"}, "of_which_zero_point_kJ_mol": -0.7, "reaction_entropy_at_298_K_J_mol_K": -11.9, "ωB97M-V_reaction_free_energy_at_1_bar_kJ_mol": {"100 °C": 47.4, "200 °C": 48.1, "300 °C": 48.6, "400 °C": 49.1}, "paths": [{"whole_spin": "singlet", "tries": 160, "path": "The lowest found, which DFT didn't confirm whole, so it has no rate. A lower one may exist.", "stages": [{"no_saddle_in_DFT": "The potential has one between the reactants' complex and the products' complex. DFT converged one from it, but its descents didn't reach those minima.", "electronic_energy_of_the_potentials_saddle_over_the_free_reactants_kJ_mol": {"ωB97M-V": 243.6, "PW6B95-D3(BJ)": 229.9, "PBE0-D3(BJ)": 243.5, "r²SCAN-D4": 233.5, "range": "13.7 kJ/mol, 6% of their mean size", "signs": "agree"}}], "lowest_complexes_found": [{"what": "the reactants' complex", "enthalpy_over_the_free_reactants_at_298_K_kJ_mol": {"ωB97M-V": -18.2, "PW6B95-D3(BJ)": -17.1, "PBE0-D3(BJ)": -15.0, "r²SCAN-D4": -15.6, "range": "3.2 kJ/mol, 19% of their mean size", "signs": "agree"}, "entropy_at_298_K_J_mol_K": -173.4, "parting": ["Ir–H 1.62 Å, order 0.76", "Zn–C 1.97 Å, order 0.99"], "forming": ["Ir–C 3.96 Å, order 0.00", "Zn–H 3.63 Å, order 0.00"], "charge_on_the_first_reactants_atoms_e": 0.14}]}], "run_times": ["search over shapes, conformers and spins, with the learned potential OrbMol-v2, 4 runs (9 to 16 atoms): 17 to 67 s each on 4 vCPUs (AMD EPYC, Intel Xeon).", "ωB97X-D3(BJ) relaxations and vibrations, and single points in four functionals, in PySCF, 3 runs (10 to 16 atoms): 303 to 1,728 s each on 8 vCPUs (AMD EPYC).", "ωB97X-D3(BJ) relaxations and vibrations, and single points in four functionals, in PySCF (9 atoms): 127 s on 4 vCPUs (AMD EPYC).", "search for a reaction's path, with the learned potential OrbMol-v2, 2 runs (25 atoms): 1,277 to 1,288 s each on 16 vCPUs (AMD EPYC).", "ωB97X-D3(BJ) saddle search and vibrations, and single points in four functionals, in PySCF (25 atoms): 26,810 s on 16 vCPUs (AMD EPYC).", "ωB97X-D3(BJ) relaxation of a complex, its vibrations, and single points in four functionals, in PySCF (25 atoms): 4,675 s on 16 vCPUs (AMD EPYC).", "CCSD(T) in a triple-zeta basis, and MP2 in that and a quadruple-zeta one, in PySCF, 2 runs (10 to 15 atoms): 1,568 to 3,558 s each on 16 vCPUs (AMD EPYC).", "CCSD(T) in a triple-zeta basis, and MP2 in that and a quadruple-zeta one, in PySCF (16 atoms): 6,844 s on 32 vCPUs (Intel Xeon).", "CCSD(T) in a triple-zeta basis, and MP2 in that and a quadruple-zeta one, in PySCF (9 atoms): 245 s on 8 vCPUs (AMD EPYC)."]}